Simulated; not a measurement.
{"formula": "Ra2CdPoO6", "space_group": "Fm-3m", "property": "band gap", "method": {"name": "HSE06, without phonons or spin–orbit coupling, but for the values that name the coupling", "program": "dft", "known_error": "In our tests on 31 oxides and halides of Zn, Cd, Ga, In, Ge, Sn or Sb, HSE06's gap was nearly always narrower than the measured one, by 0.55 eV on average."}, "notes": ["The change that spin–orbit coupling makes to the gap is from HSE06 made self-consistent with it.", "The remaining notes are on the crystal's structure and ground state.", "Nearly all the compounds of Po and Ra from which the hull is built are copies of like elements' compounds, so a missing competing phase is likelier than usual."], "structure": {"cell": {"a": 8.636}, "sites": [["Ra", "8c", 0.25, 0.25, 0.25], ["Cd", "4a", 0, 0, 0], ["Po", "4b", 0.5, 0.5, 0.5], ["O", "24e", 0.2625, 0, 0]], "relaxed_in": "r²SCAN", "starting_structure": "a guess, made by putting other elements into another crystal's structure, with its cell estimated from like compounds, by learned potentials and a fit to DFT's volumes"}, "values": {"band_gap_eV": 0.78, "gap_type": "direct", "valence_top_at": "Γ", "conduction_bottom_at": "Γ", "least_direct_gap_eV": 0.78, "band_gap_with_spin_orbit_eV": 0.79, "least_direct_gap_with_spin_orbit_eV": 0.79}, "ground_state": {"method": "r²SCAN", "program": "dft", "energy_above_hull_meV_per_atom": 0, "band_gap_eV": 0.14, "band_gap_with_spin_orbit_eV": 0.15, "magnetic_order": "none"}, "notes_on_the_results": {"notes": ["The coupling changes the ground state's gap by at most a third, and on average narrows its direct gaps by under a third of the least one, so the bands are taken not to be inverted by it."]}, "run_times": {"this_property": ["HSE06 single point with band energies, 2 runs (10 atoms, 5×5×5 k-mesh): 40 s (bands at 2 k-points) and 46 s (bands at 3 k-points) on 16 vCPUs (Intel Xeon).", "HSE06+SOC single point (10 atoms, 5×5×5 k-mesh): 58 min on 32 vCPUs (Intel Xeon).", "HSE06+SOC single point with band energies (10 atoms, 5×5×5 k-mesh, bands at 2 k-points): 41 min on 32 vCPUs (AMD EPYC).", "Together these used 53 vCPU-hours."]}}